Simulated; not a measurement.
{"series": "Diffusion of Mn in place of Ni, with one Ni vacancy, along grain boundaries of NiAl (CsCl type)", "what_changes": "the boundary", "about": "These values are gathered from the members' own records, and the series may have further members that aren't given here. A pair of members is compared in the methods that have both. The methods disagree on it if two put it in opposite orders, each by more than any stated margin, and it's otherwise too close to tell if one is within that margin. Signs are counted likewise. A percentage is null where the mean size is within the margin. Agreement between methods doesn't show that they're right.", "quantities": [{"quantity": "migration barrier in the easiest direction, in eV", "methods_and_checks": ["r²SCAN forms and saddles in the DFT code, from a learned potential's search, with the other methods as single points on those structures, scaled to their own lattices. They're at 0 K, with one defect in a small periodic cell. Each migration barrier counts from the lowest state in its own cell, so a boundary that binds the mover can have a higher one than the crystal and still carry more. A migration barrier leaves out the cost of forming the defect. Antisites weren't sought beside a guest, while one of the host's own defects stands for any small group that was found with that atom less or more. Too few measurements could be compared to pass or fail our migration barriers in conducting compounds. The mean error of r²SCAN was 1.56 eV for 3 loosely measured activation energies of guests in films of TiN (205% of their size, with all of ours too high). Such measurements disagree widely, and a film may have open gaps between its grains."], "members": [{"member": "Σ3 (112)[1-10] symmetric tilt boundary", "note": "For Mn in place of Ni, with one Ni vacancy, at the boundary: in this narrow cell it can travel through its periodic image, by a closed row of displaced atoms or by leaving a part of itself behind, which is no lone defect's route. Such forms, and the hops whose proposed paths do so, were set aside. ", "r²SCAN": 2.67, "PBEsol": 2.59, "RPBE": 2.3}, {"member": "Σ3 (111)[1-10] symmetric tilt boundary", "note": "For Mn in place of Ni, with one Ni vacancy, at the boundary: its route along [1-10] passes a form with an atom on another element's site, and such routes weren't sought systematically. At the boundary a lone Ni vacancy's lowest route passes through antisites in r²SCAN. Those weren't sought systematically beside the guest, so the guest's barrier may be too high, and its values don't compare with that vacancy's.", "r²SCAN": 2.29, "PBEsol": 2.22, "RPBE": 1.89}, {"member": "Σ7 (321)[-111] symmetric tilt boundary", "r²SCAN": 2.41, "PBEsol": 2.17, "RPBE": 1.99}, {"member": "Σ5 (210)[001] symmetric tilt boundary", "note": "At the boundary a lone Ni vacancy's lowest route passes through antisites in r²SCAN. Those weren't sought systematically beside the guest, so the guest's barrier may be too high, and its values don't compare with that vacancy's.", "r²SCAN": 1.86, "PBEsol": 1.77, "RPBE": 1.65}, {"member": "Σ9 (221)[1-10] symmetric tilt boundary", "note": "For Mn in place of Ni, with one Ni vacancy, at the boundary: its route along [1-10] passes a form with an atom on another element's site, and such routes weren't sought systematically. At the boundary a lone Ni vacancy's lowest route passes through antisites in r²SCAN. Those weren't sought systematically beside the guest, so the guest's barrier may be too high, and its values don't compare with that vacancy's.", "r²SCAN": 2.13, "PBEsol": 1.98, "RPBE": 1.8}, {"member": "Σ5 (310)[001] symmetric tilt boundary", "note": "At the boundary a lone Ni vacancy's lowest route passes through antisites in r²SCAN. Those weren't sought systematically beside the guest, so the guest's barrier may be too high, and its values don't compare with that vacancy's.", "r²SCAN": 1.91, "PBEsol": 1.73, "RPBE": 1.59}], "agreement": {"margin": 0.05, "PBEsol against r²SCAN": {"on_each_member's_sign": {"agree": 6, "disagree": 0}, "on_each_pair's_order": {"agree": 13, "disagree": 0, "too_close_to_tell": 2}, "mean_difference": -0.135, "mean_absolute_difference_as_percent_of_the_mean_size": 6.1, "mean_absolute_difference_in_changes_between_members_as_percent_of_their_mean_size": 21.2}, "RPBE against r²SCAN": {"on_each_member's_sign": {"agree": 6, "disagree": 0}, "on_each_pair's_order": {"agree": 14, "disagree": 0, "too_close_to_tell": 1}, "mean_difference": -0.342, "mean_absolute_difference_as_percent_of_the_mean_size": 15.4, "mean_absolute_difference_in_changes_between_members_as_percent_of_their_mean_size": 23.3}}}, {"quantity": "segregation energy of the lowest state, in eV (negative where it's bound)", "methods_and_checks": ["r²SCAN forms and saddles in the DFT code, from a learned potential's search, with the other methods as single points on those structures, scaled to their own lattices. They're at 0 K, with one defect in a small periodic cell. Each migration barrier counts from the lowest state in its own cell, so a boundary that binds the mover can have a higher one than the crystal and still carry more. A migration barrier leaves out the cost of forming the defect. Antisites weren't sought beside a guest, while one of the host's own defects stands for any small group that was found with that atom less or more. Too few measurements could be compared to pass or fail our migration barriers in conducting compounds. The mean error of r²SCAN was 1.56 eV for 3 loosely measured activation energies of guests in films of TiN (205% of their size, with all of ours too high). Such measurements disagree widely, and a film may have open gaps between its grains. "], "members": [{"member": "Σ3 (112)[1-10] symmetric tilt boundary", "note": "For Mn in place of Ni, with one Ni vacancy, at the boundary: in this narrow cell it can travel through its periodic image, by a closed row of displaced atoms or by leaving a part of itself behind, which is no lone defect's route. Such forms, and the hops whose proposed paths do so, were set aside. ", "r²SCAN": -0.35, "PBEsol": -0.2, "RPBE": -0.27}, {"member": "Σ3 (111)[1-10] symmetric tilt boundary", "note": "For Mn in place of Ni, with one Ni vacancy, at the boundary: its route along [1-10] passes a form with an atom on another element's site, and such routes weren't sought systematically. At the boundary a lone Ni vacancy's lowest route passes through antisites in r²SCAN. Those weren't sought systematically beside the guest, so the guest's barrier may be too high, and its values don't compare with that vacancy's.", "r²SCAN": -0.56, "PBEsol": -0.38, "RPBE": -0.38}, {"member": "Σ7 (321)[-111] symmetric tilt boundary", "r²SCAN": -0.59, "PBEsol": -0.24, "RPBE": -0.36}, {"member": "Σ5 (210)[001] symmetric tilt boundary", "note": "At the boundary a lone Ni vacancy's lowest route passes through antisites in r²SCAN. Those weren't sought systematically beside the guest, so the guest's barrier may be too high, and its values don't compare with that vacancy's.", "r²SCAN": -0.58, "PBEsol": -0.19, "RPBE": -0.36}, {"member": "Σ9 (221)[1-10] symmetric tilt boundary", "note": "For Mn in place of Ni, with one Ni vacancy, at the boundary: its route along [1-10] passes a form with an atom on another element's site, and such routes weren't sought systematically. At the boundary a lone Ni vacancy's lowest route passes through antisites in r²SCAN. Those weren't sought systematically beside the guest, so the guest's barrier may be too high, and its values don't compare with that vacancy's.", "r²SCAN": -0.61, "PBEsol": -0.32, "RPBE": -0.42}, {"member": "Σ5 (310)[001] symmetric tilt boundary", "note": "At the boundary a lone Ni vacancy's lowest route passes through antisites in r²SCAN. Those weren't sought systematically beside the guest, so the guest's barrier may be too high, and its values don't compare with that vacancy's.", "r²SCAN": -1.15, "PBEsol": -0.58, "RPBE": -0.76}], "agreement": {"margin": 0.05, "PBEsol against r²SCAN": {"on_each_member's_sign": {"agree": 6, "disagree": 0}, "on_each_pair's_order": {"agree": 7, "disagree": 0, "too_close_to_tell": 8}, "mean_difference": 0.322, "mean_absolute_difference_as_percent_of_the_mean_size": 50.3, "mean_absolute_difference_in_changes_between_members_as_percent_of_their_mean_size": 67.1}, "RPBE against r²SCAN": {"on_each_member's_sign": {"agree": 6, "disagree": 0}, "on_each_pair's_order": {"agree": 9, "disagree": 0, "too_close_to_tell": 6}, "mean_difference": 0.215, "mean_absolute_difference_as_percent_of_the_mean_size": 33.6, "mean_absolute_difference_in_changes_between_members_as_percent_of_their_mean_size": 41.6}}}, {"quantity": "migration barrier in the easiest direction less the perfect crystal's, in eV", "methods_and_checks": ["r²SCAN forms and saddles in the DFT code, from a learned potential's search, with the other methods as single points on those structures, scaled to their own lattices. They're at 0 K, with one defect in a small periodic cell. Each migration barrier counts from the lowest state in its own cell, so a boundary that binds the mover can have a higher one than the crystal and still carry more. A migration barrier leaves out the cost of forming the defect. Antisites weren't sought beside a guest, while one of the host's own defects stands for any small group that was found with that atom less or more. Too few measurements could be compared to pass or fail our migration barriers in conducting compounds. The mean error of r²SCAN was 1.56 eV for 3 loosely measured activation energies of guests in films of TiN (205% of their size, with all of ours too high). Such measurements disagree widely, and a film may have open gaps between its grains."], "members": [{"member": "Σ3 (112)[1-10] symmetric tilt boundary", "note": "For Mn in place of Ni, with one Ni vacancy, at the boundary: in this narrow cell it can travel through its periodic image, by a closed row of displaced atoms or by leaving a part of itself behind, which is no lone defect's route. Such forms, and the hops whose proposed paths do so, were set aside. ", "r²SCAN": -0.17, "PBEsol": -0.11, "RPBE": -0.1}, {"member": "Σ3 (111)[1-10] symmetric tilt boundary", "note": "For Mn in place of Ni, with one Ni vacancy, at the boundary: its route along [1-10] passes a form with an atom on another element's site, and such routes weren't sought systematically. At the boundary a lone Ni vacancy's lowest route passes through antisites in r²SCAN. Those weren't sought systematically beside the guest, so the guest's barrier may be too high, and its values don't compare with that vacancy's.", "r²SCAN": -0.56, "PBEsol": -0.48, "RPBE": -0.51}, {"member": "Σ7 (321)[-111] symmetric tilt boundary", "r²SCAN": -0.43, "PBEsol": -0.52, "RPBE": -0.42}, {"member": "Σ5 (210)[001] symmetric tilt boundary", "note": "At the boundary a lone Ni vacancy's lowest route passes through antisites in r²SCAN. Those weren't sought systematically beside the guest, so the guest's barrier may be too high, and its values don't compare with that vacancy's.", "r²SCAN": -0.99, "PBEsol": -0.93, "RPBE": -0.75}, {"member": "Σ9 (221)[1-10] symmetric tilt boundary", "note": "For Mn in place of Ni, with one Ni vacancy, at the boundary: its route along [1-10] passes a form with an atom on another element's site, and such routes weren't sought systematically. At the boundary a lone Ni vacancy's lowest route passes through antisites in r²SCAN. Those weren't sought systematically beside the guest, so the guest's barrier may be too high, and its values don't compare with that vacancy's.", "r²SCAN": -0.71, "PBEsol": -0.72, "RPBE": -0.61}, {"member": "Σ5 (310)[001] symmetric tilt boundary", "note": "At the boundary a lone Ni vacancy's lowest route passes through antisites in r²SCAN. Those weren't sought systematically beside the guest, so the guest's barrier may be too high, and its values don't compare with that vacancy's.", "r²SCAN": -0.93, "PBEsol": -0.97, "RPBE": -0.81}], "agreement": {"margin": 0.05, "PBEsol against r²SCAN": {"on_each_member's_sign": {"agree": 6, "disagree": 0}, "on_each_pair's_order": {"agree": 13, "disagree": 0, "too_close_to_tell": 2}, "mean_difference": 0.01, "mean_absolute_difference_as_percent_of_the_mean_size": 9.0, "mean_absolute_difference_in_changes_between_members_as_percent_of_their_mean_size": 21.2}, "RPBE against r²SCAN": {"on_each_member's_sign": {"agree": 6, "disagree": 0}, "on_each_pair's_order": {"agree": 14, "disagree": 1}, "mean_difference": 0.0983, "mean_absolute_difference_as_percent_of_the_mean_size": 15.6, "mean_absolute_difference_in_changes_between_members_as_percent_of_their_mean_size": 24.2}}}, {"quantity": "activation energy of that mover's dilute flux in the easiest direction less the perfect crystal's, in eV (with the segregation energy counted)", "methods_and_checks": ["r²SCAN forms and saddles in the DFT code, from a learned potential's search, with the other methods as single points on those structures, scaled to their own lattices. They're at 0 K, with one defect in a small periodic cell. Each migration barrier counts from the lowest state in its own cell, so a boundary that binds the mover can have a higher one than the crystal and still carry more. A migration barrier leaves out the cost of forming the defect. Antisites weren't sought beside a guest, while one of the host's own defects stands for any small group that was found with that atom less or more. Too few measurements could be compared to pass or fail our migration barriers in conducting compounds. The mean error of r²SCAN was 1.56 eV for 3 loosely measured activation energies of guests in films of TiN (205% of their size, with all of ours too high). Such measurements disagree widely, and a film may have open gaps between its grains. "], "members": [{"member": "Σ3 (112)[1-10] symmetric tilt boundary", "note": "For Mn in place of Ni, with one Ni vacancy, at the boundary: in this narrow cell it can travel through its periodic image, by a closed row of displaced atoms or by leaving a part of itself behind, which is no lone defect's route. Such forms, and the hops whose proposed paths do so, were set aside. ", "r²SCAN": -0.52, "PBEsol": -0.32, "RPBE": -0.37}, {"member": "Σ3 (111)[1-10] symmetric tilt boundary", "note": "For Mn in place of Ni, with one Ni vacancy, at the boundary: its route along [1-10] passes a form with an atom on another element's site, and such routes weren't sought systematically. At the boundary a lone Ni vacancy's lowest route passes through antisites in r²SCAN. Those weren't sought systematically beside the guest, so the guest's barrier may be too high, and its values don't compare with that vacancy's.", "r²SCAN": -1.12, "PBEsol": -0.86, "RPBE": -0.9}, {"member": "Σ7 (321)[-111] symmetric tilt boundary", "r²SCAN": -1.02, "PBEsol": -0.77, "RPBE": -0.78}, {"member": "Σ5 (210)[001] symmetric tilt boundary", "note": "At the boundary a lone Ni vacancy's lowest route passes through antisites in r²SCAN. Those weren't sought systematically beside the guest, so the guest's barrier may be too high, and its values don't compare with that vacancy's.", "r²SCAN": -1.57, "PBEsol": -1.12, "RPBE": -1.11}, {"member": "Σ9 (221)[1-10] symmetric tilt boundary", "note": "For Mn in place of Ni, with one Ni vacancy, at the boundary: its route along [1-10] passes a form with an atom on another element's site, and such routes weren't sought systematically. At the boundary a lone Ni vacancy's lowest route passes through antisites in r²SCAN. Those weren't sought systematically beside the guest, so the guest's barrier may be too high, and its values don't compare with that vacancy's.", "r²SCAN": -1.32, "PBEsol": -1.04, "RPBE": -1.03}, {"member": "Σ5 (310)[001] symmetric tilt boundary", "note": "At the boundary a lone Ni vacancy's lowest route passes through antisites in r²SCAN. Those weren't sought systematically beside the guest, so the guest's barrier may be too high, and its values don't compare with that vacancy's.", "r²SCAN": -2.09, "PBEsol": -1.55, "RPBE": -1.58}], "agreement": {"margin": 0.05, "PBEsol against r²SCAN": {"on_each_member's_sign": {"agree": 6, "disagree": 0}, "on_each_pair's_order": {"agree": 15, "disagree": 0}, "mean_difference": 0.33, "mean_absolute_difference_as_percent_of_the_mean_size": 25.9, "mean_absolute_difference_in_changes_between_members_as_percent_of_their_mean_size": 23.9}, "RPBE against r²SCAN": {"on_each_member's_sign": {"agree": 6, "disagree": 0}, "on_each_pair's_order": {"agree": 15, "disagree": 0}, "mean_difference": 0.312, "mean_absolute_difference_as_percent_of_the_mean_size": 24.5, "mean_absolute_difference_in_changes_between_members_as_percent_of_their_mean_size": 26.5}}}]}